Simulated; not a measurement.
{"reaction": "Ru(CH2CHCHCH2)(PhEt) + CH3 → Ru(cyclo[C(CH2CH2)CHCHCHCHCH])(CH2CHCHCH2) + CH4", "what": "Abstraction in the gas: CH3 takes H from C.", "abbreviations": {"PhEt": "ethylbenzene, C8H10", "CH2CHCHCH2": "butadiene"}, "about": "One reaction of two uncharged molecules in the gas. The first is a precursor for atomic layer or chemical vapour deposition, a fragment of one or the product of its earlier exchanges, and the other a co-reactant, etchant, by-product or radical that it may meet. Such reactions run where doses overlap, and are only analogues of those on a surface. The reaction was listed by rule, so the same pair may react faster in another way, and its molecules may never have been made. Each is taken as a monomer, though some, such as BH3 and many of Al's, dimerise. Formulas show which atoms are joined, and no multiple bonds.", "method": {"program": "PySCF 2.15.1, in Gaussian basis sets with density fitting. Elements beyond Kr have scalar-relativistic core potentials, and lighter ones no relativity.", "search": "The learned potential OrbMol-v2 searched each molecule's shapes, conformers and spins. It sought the path from random guesses with the bonds half made, and by drawing the free molecules together, and followed each saddle down on both sides. Isomers of one complex are taken to interconvert freely.", "structures": "The lowest few forms of each molecule and the lowest path's saddles were relaxed in ωB97X-D3(BJ), in def2-TZVP with def2-SVP on C and H. So were that path's intermediates, and the reactants' complex and the deepest one where the potential binds them by over 34 kJ/mol, in one whole spin. That functional also gave the harmonic vibrations (by finite differences), the dipoles, the Mayer bond orders and the Hirshfeld charges, whose free atoms are spherical, spin-restricted Hartree–Fock ones.", "energies": "Single points on those structures in def2-TZVPD, with no counterpoise correction. ωB97M-V is the main method, and each molecule has the spin that is lowest in it. Open shells are unrestricted, and so is a singlet saddle, pair's complex or molecule with a partly filled d shell, where ωB97X-D3(BJ) finds that lower. Those states were tested for stability only in that functional, from which the others start. The d⁰ molecules of Cr, Ru and Os were tested too, unless a doubt says otherwise, but are taken as open shells only where all four functionals prefer that by 8 kJ/mol or more, since exact exchange favours it. Other singlet molecules are restricted and untested. r²SCAN has no exact exchange, and usually puts barriers too low. Spin–orbit coupling is left out, but for the levels of free O, OH and halogen atoms, which are from separate first-order PBE0 runs in our DFT code.", "thermal_terms": "Ideal gases at 1 bar, of rigid rotors with unscaled harmonic vibrations, each in one conformer. The entropy of modes under about 100 cm⁻¹ is damped by Grimme's formula. All the methods share these terms.", "rates": "Transition-state theory from the free reactants over each saddle, with Eckart's tunnelling. That is in series with their meeting, as hard spheres 5 Å across, and with the products' parting, by detailed balance with such a meeting (or for a single product, with its falling apart at kT/h). They're forward rates, in the limit of high pressure, with any complex in a steady state. An error of 10 kJ/mol changes one eightfold at 300 °C. The shared entropies' error can be tenfold too, and isn't in the spread."}, "known_errors": ["Against measurements on small molecules, ωB97M-V missed three of our five marks. Its reaction enthalpies are off by 7 kJ/mol on average (8%) in 27 cases with no transition metal, which passed, and by 20 (24%) in 14 with one, which missed. Its 16 rates of abstraction are off threefold on average, which passed. Its 12 other rates are off twentyfold, and their changes between like cases by 106%, which missed. The worst are its only two of transition metals: Ti(NMe2)4 with NH3 is ten million times too slow, for no known reason, and Fe(CO)4 with H2, which changes spin, 20,000 times too fast. Its 20 activation energies are off by 7 kJ/mol (42%), which missed. In that order CCSD(T), which lacks that Ti case, is off by 6%, 16%, elevenfold, eightfold and 21%. Four more cases have no calculated rate. Nearly all the rates are of silanes and germanes, and none is of Mo, W, Ru, Rh or Ir, nor of an exchange between centres, a silylation, an addition to an oxo or a transfer of O.", "In 47 random cases with a rate, most of them small, a separate search from other random starts gave one over ten times higher in 1 (2%), by 300,000 times, and over ten times lower in 2.", "DFT refines only the potential's lowest saddle for a stage, unless that fails. "], "molecules": {"Ru(CH2CHCHCH2)(PhEt)": {"spin": "singlet", "reacting_bonds": ["C–H 1.10 Å, order 0.97"], "charges_e": ["Ru +0.32", "C -0.12"], "dipole_D": 2.41, "symmetry_number": 1}, "CH3": {"spin": "doublet", "dipole_D": 0.0, "symmetry_number": 6}, "Ru(cyclo[C(CH2CH2)CHCHCHCHCH])(CH2CHCHCH2)": {"spin": "doublet", "charges_e": ["Ru +0.32"], "dipole_D": 2.38, "symmetry_number": 1}, "CH4": {"spin": "singlet", "reacting_bonds": ["C–H 1.10 Å, order 1.00"], "dipole_D": 0.0, "symmetry_number": 12}}, "reaction_enthalpy_at_298_K_kJ_mol": {"ωB97M-V": -16.6, "PW6B95-D3(BJ)": -20.8, "PBE0-D3(BJ)": -18.3, "r²SCAN-D4": -17.9, "range": "4.2 kJ/mol, 23% of their mean size", "signs": "agree"}, "of_which_zero_point_kJ_mol": 0.7, "reaction_entropy_at_298_K_J_mol_K": -4.1, "ωB97M-V_reaction_free_energy_at_1_bar_kJ_mol": {"100 °C": -15.3, "200 °C": -15.1, "300 °C": -15.0, "400 °C": -14.8}, "paths": [{"whole_spin": "doublet", "tries": 224, "path": "The lowest found. A lower one may exist.", "stages": [{"saddle_between": "the reactants' complex and the products' complex, by descents on the potential, whose saddle is like this one", "imaginary_mode_cm-1": "1869i", "enthalpy_over_the_free_reactants_at_298_K_kJ_mol": {"ωB97M-V": 54.5, "PW6B95-D3(BJ)": 43.0, "PBE0-D3(BJ)": 41.3, "r²SCAN-D4": 42.8, "range": "13.2 kJ/mol, 29% of their mean size", "signs": "agree"}, "of_which_zero_point_kJ_mol": -1.7, "entropy_at_298_K_J_mol_K": -149.4, "parting": ["C–H 1.33 Å, order 0.53"], "forming": ["C–H 1.37 Å, order 0.54"], "charge_on_the_first_reactants_atoms_e": 0.02, "spin_on_them": 0.51, "structure_Å": "Ru 0.00 0.00 0.00; C 1.70 1.29 -0.11; H 2.67 0.85 -0.38; H 1.48 2.22 -0.65; C 1.28 1.14 1.25; H 1.90 0.67 2.02; C -0.08 1.47 1.53; H -0.51 1.25 2.51; C -0.86 1.91 0.41; H -1.94 1.98 0.56; H -0.46 2.69 -0.25; C 0.71 -2.01 3.01; H 0.80 -2.52 3.98; H 0.47 -0.95 3.12; H 1.96 -2.00 2.56; C -0.21 -2.73 2.04; H -1.22 -2.80 2.49; H 0.13 -3.77 1.90; C -0.35 -2.08 0.68; C 0.73 -2.08 -0.25; H 1.69 -2.51 0.04; C 0.60 -1.46 -1.52; H 1.46 -1.40 -2.18; C -0.63 -0.86 -1.92; H -0.72 -0.37 -2.88; C -1.72 -0.89 -1.01; H -2.65 -0.39 -1.26; C -1.60 -1.52 0.26; H -2.44 -1.50 0.96; C 3.27 -2.00 2.19; H 3.49 -3.02 1.85; H 3.82 -1.73 3.09; H 3.35 -1.25 1.39"}], "lowest_complexes_found": [{"what": "the reactants' complex", "enthalpy_over_the_free_reactants_at_298_K_kJ_mol": {"ωB97M-V": -3.5, "PW6B95-D3(BJ)": -5.4, "PBE0-D3(BJ)": -3.1, "r²SCAN-D4": -0.4, "range": "5.0 kJ/mol, of values near zero", "signs": "too near zero to tell"}, "entropy_at_298_K_J_mol_K": -106.9, "parting": ["C–H 1.10 Å, order 0.97"], "forming": ["C–H 3.43 Å, order 0.00"], "charge_on_the_first_reactants_atoms_e": -0.01, "spin_on_them": 0.02}]}], "rates": {"°C": [100, 200, 300, 400], "log10_rate_constant_cm3_per_molecule_and_s": {"ωB97M-V": [-20.6, -19.4, -18.4, -17.7], "PW6B95-D3(BJ)": [-19.1, -18.2, -17.4, -16.8], "PBE0-D3(BJ)": [-18.9, -18.0, -17.3, -16.7], "r²SCAN-D4": [-19.1, -18.1, -17.4, -16.8], "range": [1.7, 1.4, 1.1, 1.0]}, "ωB97M-V_log10_chance_per_collision": [-11.4, -10.2, -9.3, -8.6], "ωB97M-V_limited_at_300_°C_by": "a saddle", "ωB97M-V_tunnelling_factor_at_the_highest_saddle": [17.0, 4.9, 2.8, 2.1]}, "run_times": ["search over shapes, conformers and spins, with the learned potential OrbMol-v2, 2 runs (28 to 29 atoms): 184 to 203 s each on 16 vCPUs (AMD EPYC).", "ωB97X-D3(BJ) relaxations and vibrations, and single points in four functionals, in PySCF (29 atoms): 4,377 s on 8 vCPUs (AMD EPYC).", "search over shapes, conformers and spins, with the learned potential OrbMol-v2, 2 runs (4 to 5 atoms): 9 to 13 s each on 4 vCPUs (AMD EPYC, Intel Xeon).", "ωB97X-D3(BJ) relaxations and vibrations, and single points in four functionals, in PySCF, 2 runs (4 to 5 atoms): 15 to 17 s each on 4 vCPUs (AMD EPYC).", "ωB97X-D3(BJ) relaxations and vibrations, and single points in four functionals, in PySCF (28 atoms): 6,831 s on 16 vCPUs (AMD EPYC).", "search for a reaction's path, with the learned potential OrbMol-v2, 2 runs (33 atoms): 1,024 to 1,244 s each on 16 vCPUs (AMD EPYC, Intel Xeon).", "ωB97X-D3(BJ) saddle search and vibrations, and single points in four functionals, in PySCF (33 atoms): 4,902 s on 16 vCPUs (AMD EPYC).", "ωB97X-D3(BJ) relaxation of a complex, its vibrations, and single points in four functionals, in PySCF (33 atoms): 7,617 s on 16 vCPUs (AMD EPYC)."]}